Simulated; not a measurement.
{"title": "Ordered monolayers of R–NH₂ (R = butyl) on bare Pt(111)", "method": "Plane-wave PAW DFT in VASP 6.6.1, at 0 K with no vibrations. rev-vdW-DF2 relaxed the structures, and r²SCAN+rVV10, optB88-vdW and BEEF-vdW are single points on those. The three vdW-DFs use VASP's recommended PAW datasets at 500 eV, and r²SCAN+rVV10 harder ones at 600 eV. The single points have real-space projectors, a dipole correction and on a metal a finer mesh of k-points than the relaxations. Smearing is Gaussian, of 0.15 eV on a metal and otherwise 0.03, and energies are extrapolated to none. At each density, rigid molecules with extended chains were packed from random starts, the learned potential PET-MAD-S with D3 relaxed and varied the best of those, and DFT relaxed the lowest few. The free molecule is the lowest of up to four conformers, with its chain extended.", "known_errors": "This kind of calculation missed our marks against measured monolayers, each of which was compared at its measured density, or else at the one with the lowest energy per molecule. For 33 layers the change of work function was off by 0.5 to 0.6 eV (69 to 87%, by the functional), mostly too negative, which is about as poor as guessing one value. Only 8 of those were measured from a clean face, and there rev-vdW-DF2 was off by 0.4 eV (56%). The tilts of 22 were off by 23° (109%), mostly too large. The thicknesses of 13 were off by 18%, and the densities of 18 by 19%, both mostly too small. The energies are unchecked. A second, harder search of 55 random layers found a packing over 0.1 eV lower for 3 of them, by up to 0.3 eV (16%). It moved their changes of work function, which depend strongly on the packing, by about 0.14 eV (12%) on average, and by up to 1.6 eV. Finer k-points moved 16 layers' energies by at most 0.02 eV (0.3% on average). The layer is a perfect crystal with at most three molecules in its cell, on a flat face. So small a cell can space the heads unevenly, which overstates a layer's crowding. A real layer has disordered chains, domains and pinholes, and may rebuild the face, as thiolates do on Cu, Ag and Au by binding adatoms. The search started from the stated form of the head, with acidic protons free to move, so another form may be lower. No barrier to forming the layer, or to its falling apart, was calculated. The energies leave out the entropy that a gas loses on binding, and any solvent, so they don't by themselves say which density forms. ", "face": {"name": "bare Pt(111)", "made": "The slab was cut from the bulk crystal, with 4 atomic layers. The lowest 2 are held at the bulk's places. It keeps the lattice constants of r²SCAN+rVV10, and was relaxed again in each layer's own cell."}, "molecule": {"formula": "C₄H₁₁N", "smiles": "NCCCC", "R": "butyl"}, "equation": "R–NH₂ → RNH₂*", "notation": "* marks what is on the face, and a negative energy is downhill from the clean face and the gas. A tilt is from the face's normal, and the thickness runs from the clean face's highest atom to each molecule's highest, both other than H, and is averaged over the cell's molecules. The change of work function is that of the vacuum level over the face, against that under the slab.", "layers": [{"molecules_per_nm²": 5.0, "area_per_molecule_Å²": 20.0, "molecules_in_the_cell": 1, "k_points": "10×10", "energy_of_the_equation_per_molecule_eV": {"rev-vdW-DF2": -1.24, "r²SCAN+rVV10": -1.37, "optB88-vdW": -1.34, "BEEF-vdW": -0.72}, "energy_per_area_in_rev-vdW-DF2_eV_per_nm²": -6.2, "change_of_work_function_eV": {"rev-vdW-DF2": -3.66, "r²SCAN+rVV10": -3.71, "optB88-vdW": -3.64, "BEEF-vdW": -3.57}, "work_function_of_the_clean_slab_eV": {"rev-vdW-DF2": 5.99, "r²SCAN+rVV10": 5.84, "optB88-vdW": 5.99, "BEEF-vdW": 5.92}, "tilt_of_each_tail_degrees": [33], "thickness_Å": 6.5, "gauche_bonds_within_the_cell's_tails": 0, "each_molecule's_bonds_to_the_face_Å": ["N–Pt 2.16"], "packings_relaxed_with_the_potential": 54, "DFT's_other_packings_above_it_eV_per_molecule": [0.02, 0.03]}, {"molecules_per_nm²": 4.28, "area_per_molecule_Å²": 23.4, "molecules_in_the_cell": 2, "k_points": "4×9", "energy_of_the_equation_per_molecule_eV": {"rev-vdW-DF2": -1.29, "r²SCAN+rVV10": -1.42, "optB88-vdW": -1.39, "BEEF-vdW": -0.82}, "energy_per_area_in_rev-vdW-DF2_eV_per_nm²": -5.5, "change_of_work_function_eV": {"rev-vdW-DF2": -3.43, "r²SCAN+rVV10": -3.48, "optB88-vdW": -3.41, "BEEF-vdW": -3.33}, "work_function_of_the_clean_slab_eV": {"rev-vdW-DF2": 5.99, "r²SCAN+rVV10": 5.84, "optB88-vdW": 5.99, "BEEF-vdW": 5.92}, "tilt_of_each_tail_degrees": [39, 36], "thickness_Å": 6.4, "gauche_bonds_within_the_cell's_tails": 0, "each_molecule's_bonds_to_the_face_Å": ["N–Pt 2.16", "N–Pt 2.16"], "packings_relaxed_with_the_potential": 80, "DFT's_other_packings_above_it_eV_per_molecule": [0.04, 0.14]}, {"molecules_per_nm²": 3.75, "area_per_molecule_Å²": 26.7, "molecules_in_the_cell": 1, "k_points": "8×9", "energy_of_the_equation_per_molecule_eV": {"rev-vdW-DF2": -1.38, "r²SCAN+rVV10": -1.54, "optB88-vdW": -1.48, "BEEF-vdW": -0.83}, "energy_per_area_in_rev-vdW-DF2_eV_per_nm²": -5.2, "change_of_work_function_eV": {"rev-vdW-DF2": -3.16, "r²SCAN+rVV10": -3.2, "optB88-vdW": -3.15, "BEEF-vdW": -3.07}, "work_function_of_the_clean_slab_eV": {"rev-vdW-DF2": 5.99, "r²SCAN+rVV10": 5.85, "optB88-vdW": 6.0, "BEEF-vdW": 5.92}, "tilt_of_each_tail_degrees": [60], "thickness_Å": 5.0, "gauche_bonds_within_the_cell's_tails": 0, "each_molecule's_bonds_to_the_face_Å": ["N–Pt 2.16"], "packings_relaxed_with_the_potential": 64, "DFT's_other_packings_above_it_eV_per_molecule": [0.03, 0.03]}], "between_the_densities": {"molecules_per_nm²_with_the_lowest_energy_per_molecule": {"rev-vdW-DF2": 3.75, "r²SCAN+rVV10": 3.75, "optB88-vdW": 3.75, "BEEF-vdW": 3.75}, "one_density_is_within_0.05_eV_of_the_lowest_in_every_method": true, "energy_of_each_added_molecule_eV": {"from 3.75 to 4.28 per nm²": {"rev-vdW-DF2": -0.7, "r²SCAN+rVV10": -0.6, "optB88-vdW": -0.7, "BEEF-vdW": -0.8}, "from 4.28 to 5.00 per nm²": {"rev-vdW-DF2": -0.9, "r²SCAN+rVV10": -1.1, "optB88-vdW": -1.1, "BEEF-vdW": -0.1}}, "note": "An added molecule's energy is a small difference between two layers, which magnifies their errors several times."}, "structure_of_one_layer": {"molecules_per_nm²": 5.0, "cell_Å": [[-4.163, 2.404, 0.0], [0.0, -4.807, 0.0], [0.0, 0.0, 36.0]], "atoms_Å": ["Pt -1.39 -0.80 1.00 held", "Pt 0.00 -1.60 3.27 held", "Pt -2.80 0.01 5.54", "Pt -1.47 -0.75 7.85", "Pt -2.78 1.60 1.00 held", "Pt -1.39 0.80 3.27 held", "Pt -4.19 2.42 5.54", "Pt -2.87 -3.17 7.85", "Pt 0.00 -3.21 1.00 held", "Pt -2.78 -1.60 3.27 held", "Pt -1.40 -2.40 5.57", "Pt -4.27 -0.75 7.91", "N 0.15 -3.32 10.05", "C -0.81 -2.68 10.97", "C -0.51 -2.94 12.44", "C 0.83 -2.36 12.91", "C 1.09 -2.61 14.40", "H 0.18 -4.34 10.15", "H 1.11 -2.95 10.15", "H -1.81 -3.06 10.68", "H -0.82 -1.60 10.73", "H -1.32 -2.50 13.05", "H -0.52 -4.03 12.64", "H 0.84 -1.27 12.71", "H 1.65 -2.79 12.31", "H 0.32 -2.14 15.02", "H 1.08 -3.69 14.62", "H 2.07 -2.22 14.71"]}, "run_times": ["rev-vdW-DF2 relaxation of a molecule in VASP, with the learned potential PET-MAD-S choosing the steps, 2 runs (16 atoms): 189 to 276 s each on 32 vCPUs (AMD EPYC).", "single points of a molecule in VASP, in rev-vdW-DF2, optB88-vdW, BEEF-vdW (16 atoms): 224 s on 32 vCPUs (AMD EPYC).", "single points of a molecule in VASP, in r²SCAN+rVV10 (16 atoms): 197 s on 32 vCPUs (Intel Xeon).", "search over packings with the learned potential PET-MAD-S and D3, 2 runs (28 to 32 atoms): 127 to 147 s each on 16 vCPUs (Intel Xeon).", "rev-vdW-DF2 relaxation in VASP, with the learned potential PET-MAD-S choosing the steps, 14 runs (12 to 32 atoms): 414 to 3,145 s each on 16 vCPUs (AMD EPYC, Intel Xeon).", "single points in VASP, in rev-vdW-DF2, optB88-vdW, BEEF-vdW, 8 runs (12 to 32 atoms): 1,217 to 5,466 s each on 16 vCPUs (AMD EPYC, Intel Xeon).", "single points in VASP, in r²SCAN+rVV10, 6 runs (12 to 60 atoms): 1,463 to 6,608 s each on 32 vCPUs (AMD EPYC, Intel Xeon).", "single points in VASP, in rev-vdW-DF2, with spin, 2 runs (28 to 32 atoms): 723 to 798 s each on 16 vCPUs (AMD EPYC).", "search over packings with the learned potential PET-MAD-S and D3 (60 atoms): 275 s on 32 vCPUs (AMD EPYC).", "rev-vdW-DF2 relaxation in VASP, with the learned potential PET-MAD-S choosing the steps, 3 runs (60 atoms): 1,175 to 2,221 s each on 32 vCPUs (AMD EPYC).", "single points in VASP, in rev-vdW-DF2, optB88-vdW, BEEF-vdW, 2 runs (60 atoms): 2,828 to 3,384 s each on 32 vCPUs (AMD EPYC).", "single points in VASP, in rev-vdW-DF2, with spin (60 atoms): 2,125 s on 32 vCPUs (AMD EPYC)."]}